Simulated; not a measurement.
{"material": "Pmc2₁ AlGaN₂(100) [wurtzite (11-20)] on Pna2₁ ZnGeN₂(010)", "family": "junctions of semiconductors and insulators", "design": {"substrate": "ZnGeN2", "film": "AlGaN2", "fit": 1}, "method": "One abrupt interface between two stoichiometric slabs in vacuum, at 0 K, with the film strained to the substrate. Indices are on the axes of each space group's standard setting. Each crystal was relaxed beforehand in r²SCAN+rVV10 in VASP. The learned potential PET-MAD ranked its faces and endings, and with D3 chose the arrangement, and but for magnetic metals and some other magnets set the film's thinning and inner displacements and each slab's far face, which DFT holds as they are. r²SCAN+rVV10 in our DFT code (PAW, 480 eV, dipole correction) relaxed up to 6 Å on each side of the interface, and the same atoms of each slab alone, for up to three pairs of endings. The values are those of the pair with the highest work of separation less the cost of its two cuts, which is the potential's less what the bare slabs gain in DFT. Band edges are those of the unstrained bulk crystals in HSE06, plus any spin–orbit shift from r²SCAN in VASP, lined up by the atoms' potentials in each slab's middle, and followed to the interface along any field there.", "check_against_measurements": {"summary": "The valence offsets were compared with published measurements on 103 pairs, whatever face was measured, and the conduction offsets on 40, many of them derived from measured gaps. They were 0.91 and 0.93 eV off (root mean square). Half of the valence offsets were within 0.38 eV, but 19 missed by over 1 eV, and the worst by 3.9 eV. Sorted afterwards, those with a face that is said to be made neutral by a partly filled plane, or with a warning of a field, did no better than predicting no change, and those with a gap of over 6 eV were about 1.2 eV off. The work and the dipole are unchecked. About a fifth of the library was added after this comparison: most of its magnets, ordered alloys and semimetals, every crystal of over 24 atoms, and those with Pr, Nd or a noble gas.", "properties": {"valence offset": {"bar": "missed, with a mean error in a change of 0.92 eV, against a bar of 0.35 and 1.76 for predicting no change", "least_change_taken_as_resolved": "0.95 eV"}, "conduction offset": {"bar": "missed, with a mean error in a change of 0.70 eV, against a bar of 0.35 and 1.42 for predicting no change", "least_change_taken_as_resolved": "0.95 eV"}}}, "warnings": ["Under this face, AlGaN₂'s ordered cell has planes with unlike shares of Ga and Al, where a random alloy's are alike. So its bare levels and the values belong to this ordering and ending, and needn't be the alloy's.", "AlGaN₂ is a small ordered cell, which stands for a crystal whose mixed atoms are usually disordered. Its gap and band edges may differ from a random one's by a few tenths of an eV.", "Nothing tests how far the two crystals would react in time, or whether this interface could be grown. Other faces, endings or oxygen contents can give very different values."], "substrate": {"formula": "ZnGeN2", "space_group": "Pna2_1", "lattice_lengths_A": [5.439, 6.42, 5.182], "face": "(010)", "cells_in_the_ending": 1, "outer_planes_before_relaxing": "ZnGeN₂, ZnGeN₂ at 1.7 Å", "on_the_relaxed_bare_face": "each element's outermost atom lies at a depth of 0.0 Å for N, 0.3 Å for Zn and 0.4 Å for Ge", "hse06_gap_eV": 3.26, "r2scan_rvv10_gap_without_spin_orbit_coupling_eV": 2.27, "spin_orbit_coupling_included": true, "bare_ionisation_energy_eV": 6.96, "bare_electron_affinity_eV": 3.7}, "film": {"formula": "AlGaN2", "space_group": "Pmc2_1", "lattice_lengths_A": [3.141, 5.435, 5.088], "face": "(100)", "cells_in_the_ending": 1, "outer_planes_before_relaxing": "Al₂N₂, Ga₂N₂ at 1.6 Å", "on_the_relaxed_bare_face": "each element's outermost atom lies at a depth of 0.0 Å for N, 0.2 Å for Al and 1.5 Å for Ga", "note": "The lattice lengths are the unstrained crystal's, and the bare levels the strained film's.", "hse06_gap_eV": 4.39, "r2scan_rvv10_gap_without_spin_orbit_coupling_eV": 3.55, "spin_orbit_coupling_included": true, "bare_ionisation_energy_eV": 6.73, "bare_electron_affinity_eV": 2.34}, "fit": "1 cell of AlGaN₂(100) on 1 of ZnGeN₂(010), with [001] along [001], in 28.2 Å² and 96 atoms; the film is strained by +1.8% and +0.1% in the plane and −0.4% along its normal", "values": {"valence_offset_eV": -0.45, "conduction_offset_eV": 0.67, "work_of_separation_J_per_m2": 4.56, "shortest_distance_across_A": 1.86, "interface_dipole_eV": -0.69, "alignment": "straddling (type I), with the lower conduction edge in ZnGeN₂ and the higher valence edge in ZnGeN₂"}, "standard_errors": {"work_of_separation_J_per_m2": 0.01, "valence_offset_eV": 0.01, "conduction_offset_eV": 0.01, "interface_dipole_eV": 0.03}, "definitions": {"valence_offset_eV": "The film's valence edge less the substrate's.", "conduction_offset_eV": "The film's conduction edge less the substrate's.", "work_of_separation_J_per_m2": "The energy to part the interface into two relaxed slabs, with the film still strained.", "shortest_distance_across_A": "The shortest distance between an atom of the substrate and one of the film.", "interface_dipole_eV": "How far joining raises the film's levels against the substrate's, from where a common vacuum level puts them.", "standard_errors": "Rough allowances for tied endings, a field in a slab, charge in r²SCAN's bands or a semimetal's gap on the k-mesh. They aren't statistical, and leave out the method's own error."}, "search": ["the learned potential PET-MAD, with D3's dispersion, relaxed 64 placings of 4 pairs of endings, and has a work of separation of 4.59 J/m² for this one", "ZnGeN₂ ends, before relaxing and in one cell of its face, in ZnGeN₂, ZnGeN₂ at 1.7 Å", "AlGaN₂ ends, before relaxing and in one cell of its face, in Al₂N₂, Ga₂N₂ at 1.6 Å", "AlGaN₂'s indices are on its ordered cell's axes, and its (100) is the (11-20) face of its parent wurtzite"], "other_endings": ["in the same DFT with ZnGeN₂ ending in another arrangement of the same planes, which ranks 0.06 J/m² behind: valence offset −0.44 eV, conduction offset +0.69 eV, dipole −0.63 eV and work of separation 4.55 J/m², with a bare ionisation energy of 6.92 eV for ZnGeN₂ and Al–N nearest across (its joined cell's furthest atom, of N, moved 0.08 Å)", "in the same DFT with AlGaN₂ ending in Ga₂N₂, Al₂N₂ at 1.6 Å, which ranks 0.41 J/m² behind: valence offset −0.28 eV, conduction offset +0.85 eV, dipole −0.22 eV and work of separation 4.14 J/m², with a bare ionisation energy of 7.02 eV for AlGaN₂ and N–Ge nearest across (its joined cell's furthest atom, of N, moved 0.10 Å)", "another pair of endings ties with the first, in this ranking or in the potential's alone, so its values could have come first"], "bonding": "shortest distance across 1.86 Å (Al–N, the film's atom first); contacts within 1.17 times their covalent radii and 0.7 Å of both atoms' shortest: Al–N 7.1 per nm² at 1.86–1.92 Å, N–Ge 3.5 per nm² at 1.89 Å, N–Zn 3.5 per nm² at 1.99 Å", "structure": {"cell_A": [[5.182, 0.0, 0.0], [0.0, 5.439, 0.0], [0.0, 0.0, 50.4]], "symbols": "N Ge Zn N N Zn Ge N N Ge Zn N N Zn Ge N N Ge Zn N N Zn Ge N N Ge Zn N N Zn Ge N N Ge Zn N N Zn Ge N N Ge Zn N N Zn Ge N Ga Ga N N Al Al N N Ga Ga N N Al Al N N Ga Ga N N Al Al N N Ga Ga N N Al Al N N Ga Ga N N Al Al N N Ga Ga N N Al Al N N", "substrate_atoms": 48, "positions_from_the_learned_potential_A": [[3.16, 2.27, 6.96], [2.5, 0.71, 7.41], [5.03, 2.15, 7.27], [0.75, 0.41, 7.24], [3.33, 5.06, 8.61], [2.58, 3.21, 8.66], [0.01, 5.02, 8.71], [0.55, 3.25, 8.82], [0.55, 0.53, 10.24], [5.17, 2.31, 10.34], [2.59, 0.46, 10.38], [3.31, 2.37, 10.41], [0.73, 3.08, 11.84], [0.0, 4.99, 11.93], [2.59, 3.14, 11.93], [3.15, 4.91, 12.03], [3.15, 2.19, 13.44], [2.59, 0.42, 13.54], [0.0, 2.27, 13.54], [0.73, 0.36, 13.63], [3.32, 5.08, 15.05], [2.6, 3.17, 15.14], [5.18, 5.02, 15.14], [0.56, 3.25, 15.24], [0.56, 0.53, 16.65], [5.18, 2.3, 16.75], [2.6, 0.45, 16.75], [3.32, 2.36, 16.84], [0.73, 3.08, 18.26], [0.0, 4.99, 18.35], [2.59, 3.14, 18.35], [3.15, 4.91, 18.45], [3.15, 2.19, 19.86], [2.59, 0.42, 19.95], [0.0, 2.27, 19.96], [0.73, 0.36, 20.04], [3.32, 5.08, 21.45], [2.6, 3.18, 21.55], [5.18, 5.03, 21.55], [0.56, 3.26, 21.66], [0.56, 0.54, 23.04], [5.18, 2.3, 23.15], [2.59, 0.45, 23.17], [3.32, 2.35, 23.24], [0.73, 3.05, 24.71], [5.17, 5.02, 24.75], [2.63, 3.18, 24.74], [3.15, 4.92, 24.82], [5.07, 4.82, 43.27], [2.48, 3.35, 43.27], [3.26, 5.02, 43.44], [0.67, 3.15, 43.44], [2.61, 0.49, 41.95], [0.02, 2.24, 41.95], [0.7, 0.5, 41.93], [3.29, 2.24, 41.93], [0.01, 4.99, 40.33], [2.6, 3.18, 40.33], [3.21, 5.04, 40.36], [0.62, 3.13, 40.36], [2.6, 0.47, 38.79], [0.01, 2.27, 38.79], [0.69, 0.5, 38.79], [3.28, 2.23, 38.79], [0.01, 5.0, 37.23], [2.6, 3.17, 37.23], [3.21, 5.02, 37.23], [0.62, 3.15, 37.23], [2.61, 0.47, 35.67], [0.01, 2.27, 35.67], [0.7, 0.5, 35.67], [3.28, 2.24, 35.67], [0.01, 5.0, 34.1], [2.6, 3.17, 34.1], [3.21, 5.02, 34.1], [0.62, 3.15, 34.1], [2.61, 0.47, 32.54], [0.01, 2.27, 32.54], [0.7, 0.5, 32.54], [3.28, 2.24, 32.54], [0.01, 5.0, 30.98], [2.6, 3.17, 30.98], [3.22, 5.02, 30.98], [0.62, 3.14, 30.97], [2.6, 0.46, 29.43], [0.02, 2.26, 29.42], [0.69, 0.5, 29.43], [3.28, 2.23, 29.4], [0.01, 5.01, 27.86], [2.6, 3.18, 27.87], [3.22, 5.03, 27.87], [0.62, 3.15, 27.85], [2.57, 0.43, 26.31], [0.04, 2.23, 26.31], [0.7, 0.51, 26.35], [3.28, 2.23, 26.24]], "relaxed_positions_A": [[3.16, 2.27, 6.96], [2.5, 0.71, 7.41], [5.03, 2.15, 7.27], [0.75, 0.41, 7.24], [3.33, 5.06, 8.61], [2.58, 3.21, 8.66], [0.01, 5.02, 8.71], [0.55, 3.25, 8.82], [0.55, 0.53, 10.24], [5.17, 2.31, 10.34], [2.59, 0.46, 10.38], [3.31, 2.37, 10.41], [0.73, 3.08, 11.84], [0.0, 4.99, 11.93], [2.59, 3.14, 11.93], [3.15, 4.91, 12.03], [3.15, 2.19, 13.44], [2.59, 0.42, 13.54], [0.0, 2.27, 13.54], [0.73, 0.36, 13.63], [3.32, 5.08, 15.05], [2.6, 3.17, 15.14], [5.18, 5.02, 15.14], [0.56, 3.25, 15.24], [0.56, 0.53, 16.65], [5.18, 2.3, 16.75], [2.6, 0.45, 16.75], [3.32, 2.36, 16.84], [0.73, 3.08, 18.26], [0.0, 4.99, 18.35], [2.59, 3.14, 18.35], [3.15, 4.91, 18.45], [3.15, 2.19, 19.86], [2.59, 0.42, 19.95], [0.0, 2.27, 19.96], [0.73, 0.36, 20.04], [3.32, 5.08, 21.45], [2.6, 3.18, 21.55], [5.18, 5.03, 21.55], [0.56, 3.26, 21.67], [0.56, 0.54, 23.04], [5.18, 2.3, 23.16], [2.59, 0.44, 23.17], [3.32, 2.35, 23.25], [0.72, 3.05, 24.72], [5.17, 5.01, 24.75], [2.62, 3.18, 24.75], [3.15, 4.92, 24.83], [5.06, 4.82, 43.29], [2.47, 3.35, 43.29], [3.25, 5.02, 43.46], [0.66, 3.15, 43.46], [2.6, 0.49, 41.98], [0.01, 2.25, 41.98], [0.7, 0.5, 41.95], [3.28, 2.24, 41.95], [0.0, 4.99, 40.36], [2.59, 3.18, 40.36], [3.2, 5.04, 40.38], [0.61, 3.14, 40.38], [2.59, 0.47, 38.81], [0.0, 2.27, 38.81], [0.68, 0.5, 38.81], [3.27, 2.23, 38.81], [0.0, 5.0, 37.25], [2.59, 3.17, 37.25], [3.2, 5.03, 37.25], [0.61, 3.15, 37.25], [2.6, 0.47, 35.69], [0.01, 2.27, 35.69], [0.69, 0.5, 35.69], [3.28, 2.24, 35.69], [0.0, 5.0, 34.12], [2.59, 3.17, 34.12], [3.2, 5.03, 34.12], [0.61, 3.15, 34.12], [2.6, 0.47, 32.56], [0.01, 2.27, 32.56], [0.69, 0.5, 32.56], [3.28, 2.24, 32.56], [0.0, 5.0, 31.0], [2.59, 3.17, 30.99], [3.21, 5.03, 31.0], [0.62, 3.15, 30.99], [2.59, 0.47, 29.44], [0.01, 2.27, 29.43], [0.69, 0.5, 29.45], [3.28, 2.23, 29.42], [0.0, 5.01, 27.87], [2.59, 3.18, 27.87], [3.21, 5.03, 27.89], [0.62, 3.15, 27.86], [2.57, 0.43, 26.32], [0.03, 2.24, 26.32], [0.7, 0.52, 26.36], [3.28, 2.24, 26.26]], "largest_force_eV_per_A": 0.039}, "run_times": ["structure search with the learned potential PET-MAD and D3 (96 atoms): 304 s on 16 vCPUs (AMD EPYC).", "r²SCAN+rVV10 potentials and edges of a bulk crystal in our DFT code, 2 runs (8 to 16 atoms): 5 to 10 s each on 16 vCPUs (AMD EPYC).", "HSE06 band edges of a bulk crystal in our DFT code, 2 runs (8 to 16 atoms): 7 to 16 s each on 16 vCPUs (AMD EPYC).", "r²SCAN+rVV10 relaxation of a slab in our DFT code, 7 runs (48 to 96 atoms): 38 to 299 s each on 16 vCPUs (AMD EPYC, Intel Xeon).", "r²SCAN+rVV10 single point of a slab in our DFT code, 7 runs (48 to 96 atoms): 13 to 105 s each on 16 vCPUs (AMD EPYC, Intel Xeon)."]}